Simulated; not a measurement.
{"material": "I4/mcm Ta₅Ge₃(110) on Fm-3m ZrO₂(110)", "family": "metals on semiconductors and insulators", "design": {"substrate": "ZrO2 Fm-3m", "film": "Ta5Ge3", "fit": 1}, "method": "One abrupt interface between two stoichiometric slabs in vacuum, at 0 K, with the film strained to the substrate. Indices are on the axes of each space group's standard setting. Each crystal was relaxed beforehand in r²SCAN+rVV10 in VASP. The learned potential PET-MAD ranked its faces and endings, and with D3 chose the arrangement, and but for magnetic metals and some other magnets set the film's thinning and inner displacements and each slab's far face, which DFT holds as they are. r²SCAN+rVV10 in our DFT code (PAW, 480 eV, dipole correction) relaxed up to 6 Å on each side of the interface, and the same atoms of each slab alone, for up to three pairs of endings. The values are those of the pair with the highest work of separation less the cost of its two cuts, which is the potential's less what the bare slabs gain in DFT. Band edges are those of the unstrained bulk crystals in HSE06, plus any spin–orbit shift from r²SCAN in VASP, lined up by the atoms' potentials in each slab's middle, and followed to the interface along any field there.", "check_against_measurements": {"summary": "The barriers were compared with published measurements on 249 pairs, whatever face was measured and with a pair's two barriers related by its measured gap, and were 0.45 eV off for electrons and 0.53 for holes (root mean square), with the largest misses on wide gaps. Their differences between two substrates under one metal beat predicting none, though for electrons only narrowly without the gaps of over 5 eV, but those between two metals on one substrate didn't: they were 0.44 eV off against 0.38, though 70% of those measured at 0.2 eV or more had the right sign. The works were compared with those of 62 pairs, mostly from liquid drops on ceramics or glass and then raised by 28% (the median by which the solid metals' calculated surface energies exceed their liquids' measured surface tensions), and were 0.76 J/m² too high on average, most of all on nitrides, SiC and diamond, and their differences were worse than predicting none (1.04 against 0.54 J/m²). The dipole is unchecked. Where two metals' barriers were calculated to differ by 0.65 eV or more, the measured difference was typically a third of that, so a ranking of metals is the calculation's, and may not hold in real contacts. The 25 electron barriers that were calculated at 0.6 eV or less, with 1.5 eV or more for holes, were 0.5 eV too low on average. About a fifth of the library was added after this comparison: most of its magnets, ordered alloys and semimetals, every crystal of over 24 atoms, and those with Pr, Nd or a noble gas. Eleven electron barriers with those metals, seven of them Cr's, were then 0.77 eV off, or 0.43 without Cr on BN, which was 2.2 eV too low. Three more were stopped unfinished.", "properties": {"electron barrier": {"bar": "missed, with an error in a change of substrate of 0.63 eV, against a bar of 0.40 and 1.31 for predicting no change", "least_change_taken_as_resolved": "0.65 eV"}, "hole barrier": {"bar": "missed, with an error in a change of substrate of 0.80 eV, against a bar of 0.40 and 1.71 for predicting no change", "least_change_taken_as_resolved": "0.8 eV"}}, "failed": {"a barrier's change between two metals on one substrate": "an error of 0.44 eV, against a bar of 0.40 and 0.38 for predicting no change", "work of separation": "an error in a change of 1.04 J/m², against a bar of 0.45 and 0.54 for predicting no change"}}, "known_limit": "Against measurements of liquid metals on crystals with a gap, this method's works of separation did worse than predicting no change. They are those of ideal, clean faces, and can be many times the measured ones, above all on diamond, SiC and nitrides. Our DFT code often warns that a k-mesh, which is shifted off Γ, lacks the crystal's symmetry. For 107 bulk crystals with that warning, the HSE06 gaps were within 0.1 eV of VASP's. Its effect on the slabs is untested.", "warnings": ["Nothing tests how far the two crystals would react in time, or whether this interface could be grown. Other faces, endings or oxygen contents can give very different values."], "substrate": {"formula": "ZrO2", "space_group": "Fm-3m", "lattice_lengths_A": [5.081, 5.081, 5.081], "face": "(110)", "cells_in_the_ending": 1, "outer_planes_before_relaxing": "ZrO₂, ZrO₂ at 1.8 Å", "on_the_relaxed_bare_face": "each element's outermost atom lies at a depth of 0.0 Å for O and 0.3 Å for Zr", "hse06_gap_eV": 5.0, "r2scan_rvv10_gap_without_spin_orbit_coupling_eV": 3.89, "spin_orbit_coupling_included": true, "bare_ionisation_energy_eV": 6.54, "bare_electron_affinity_eV": 1.54}, "film": {"formula": "Ta5Ge3", "space_group": "I4/mcm", "lattice_lengths_A": [10.078, 10.078, 5.142], "face": "(110)", "cells_in_the_ending": 1, "outer_planes_before_relaxing": "Ta₂Ge, Ta₂ at 1.1 Å, Ta₂Ge₂ at 2.5 Å", "on_the_relaxed_bare_face": "each element's outermost atom lies at a depth of 0.0 Å for Ge and 0.2 Å for Ta", "note": "The lattice lengths are the unstrained crystal's, and the bare levels the strained film's.", "bare_work_function_eV": 4.13}, "fit": "2 cells of Ta₅Ge₃(110) on 4 of ZrO₂(110), with [001] along [001], in 73.0 Å² and 196 atoms; the film is strained by +0.8% and −1.2% in the plane and +0.3% along its normal", "values": {"electron_barrier_eV": 1.04, "hole_barrier_eV": 3.95, "work_of_separation_J_per_m2": 2.64, "shortest_distance_across_A": 1.99, "interface_dipole_eV": 1.54}, "standard_errors": {}, "definitions": {"electron_barrier_eV": "The substrate's conduction edge less the Fermi level.", "hole_barrier_eV": "The Fermi level less the substrate's valence edge.", "work_of_separation_J_per_m2": "The energy to part the interface into two relaxed slabs, with the film still strained.", "shortest_distance_across_A": "The shortest distance between an atom of the substrate and one of the film.", "interface_dipole_eV": "How far joining raises the film's levels against the substrate's, from where a common vacuum level puts them."}, "search": ["the learned potential PET-MAD, with D3's dispersion, relaxed 30 placings of 3 pairs of endings, and has a work of separation of 2.97 J/m² for this one", "ZrO₂ ends, before relaxing and in one cell of its face, in ZrO₂, ZrO₂ at 1.8 Å", "Ta₅Ge₃ ends, before relaxing and in one cell of its face, in Ta₂Ge, Ta₂ at 1.1 Å, Ta₂Ge₂ at 2.5 Å"], "other_endings": ["in the same DFT with Ta₅Ge₃ ending in Ge, Ta₂Ge at 1.1 Å, Ta₂ at 2.1 Å (the cut goes through a plane of Ge₂, and leaves it partly filled, with Ge), which ranks 0.81 J/m² behind: electron barrier 1.28 eV, hole barrier 3.72 eV, dipole +1.93 eV and work of separation 1.78 J/m², with a bare work function of 4.76 eV for Ta₅Ge₃ and Ta–O nearest across (its joined cell's furthest atom, of O, moved 0.92 Å)", "in the same DFT with Ta₅Ge₃ ending in Ge₂, Ta₂Ge at 1.1 Å, Ta₂ at 2.1 Å, which ranks 1.19 J/m² behind: electron barrier 0.52 eV, hole barrier 4.48 eV, dipole +2.85 eV and work of separation 1.45 J/m², with a bare work function of 4.91 eV for Ta₅Ge₃ and Ta–O nearest across (its joined cell's furthest atom, of O, moved 2.76 Å; less sure, for a rearranged joined cell and the start of a reaction or of mixing)"], "bonding": "shortest distance across 1.99 Å (Ta–O, the film's atom first); contacts within 1.17 times their covalent radii and 0.7 Å of both atoms' shortest: Ta–O 5.5 per nm² at 1.99 Å, Ge–Zr 2.7 per nm² at 2.83 Å, Ta–Zr 5.5 per nm² at 3.68–3.69 Å", "structure": {"cell_A": [[0.0, 5.081, 0.0], [-14.37, 0.0, 0.0], [0.0, 0.0, 48.0]], "symbols": "Zr O O Zr O O Zr O O Zr O O Zr O O Zr O O Zr O O Zr O O Zr O O Zr O O Zr O O Zr O O Zr O O Zr O O Zr O O Zr O O Zr O O Zr O O Zr O O Zr O O Zr O O Zr O O Zr O O Zr O O Zr O O Zr O O Zr O O Zr O O Zr O O Zr O O Zr O O Zr O O Zr O O Zr O O Zr O O Zr O O Zr O O Zr O O Zr O O Zr O O Zr O O Zr O O Zr O O Zr O O Ge Ge Ta Ta Ge Ta Ta Ta Ta Ge Ge Ta Ta Ge Ta Ta Ge Ge Ta Ta Ge Ta Ta Ta Ta Ge Ge Ta Ta Ge Ta Ta Ge Ge Ta Ta Ge Ta Ta Ta Ta Ge Ge Ta Ta Ge Ta Ta Ge Ge Ta Ta Ge Ta Ta Ta Ta Ge Ge Ta Ta Ge Ta Ta", "substrate_atoms": 132, "positions_from_the_learned_potential_A": [[-10.78, 5.08, 7.47], [-8.98, 1.23, 7.2], [-8.98, 3.86, 7.2], [-8.98, 2.54, 8.86], [-10.78, 3.8, 9.04], [-10.78, 1.27, 9.04], [-10.78, 0.0, 10.91], [-8.98, 1.27, 10.83], [-8.98, 3.82, 10.84], [-8.98, 2.54, 12.62], [-10.78, 3.81, 12.62], [-10.78, 1.27, 12.62], [-10.78, 0.0, 14.42], [-8.98, 1.27, 14.42], [-8.98, 3.81, 14.42], [-8.98, 2.54, 16.22], [-10.78, 3.81, 16.22], [-10.78, 1.27, 16.22], [-10.78, 0.0, 18.01], [-8.98, 1.27, 18.01], [-8.98, 3.81, 18.01], [-8.98, 2.54, 19.81], [-10.78, 3.81, 19.81], [-10.78, 1.27, 19.81], [-10.78, 5.05, 21.53], [-8.88, 1.33, 21.66], [-9.04, 3.87, 21.59], [-8.96, 2.46, 23.41], [-10.78, 3.71, 23.56], [-10.78, 1.24, 23.25], [-10.78, 0.08, 25.02], [-8.98, 1.16, 25.0], [-8.98, 3.81, 25.64], [-7.18, 5.08, 7.47], [-5.39, 1.23, 7.2], [-5.39, 3.86, 7.2], [-5.39, 2.54, 8.86], [-7.18, 3.8, 9.04], [-7.18, 1.27, 9.04], [-7.19, 0.0, 10.91], [-5.39, 1.27, 10.83], [-5.39, 3.82, 10.84], [-5.39, 2.54, 12.62], [-7.19, 3.81, 12.62], [-7.19, 1.27, 12.62], [-7.19, 0.0, 14.42], [-5.39, 1.27, 14.42], [-5.39, 3.81, 14.42], [-5.39, 2.54, 16.22], [-7.19, 3.81, 16.22], [-7.19, 1.27, 16.22], [-7.19, 0.0, 18.01], [-5.39, 1.27, 18.01], [-5.39, 3.81, 18.01], [-5.39, 2.54, 19.81], [-7.19, 3.81, 19.81], [-7.19, 1.27, 19.81], [-7.18, 0.0, 21.57], [-5.33, 1.21, 21.59], [-5.49, 3.75, 21.66], [-5.41, 2.63, 23.41], [-7.37, 3.83, 23.48], [-7.0, 1.27, 23.48], [-7.19, 0.01, 25.23], [-5.39, 1.28, 25.64], [-5.39, 3.93, 24.99], [-3.59, 5.08, 7.47], [-1.8, 1.23, 7.2], [-1.8, 3.86, 7.2], [-1.79, 2.54, 8.86], [-3.59, 3.8, 9.04], [-3.59, 1.27, 9.04], [-3.59, 0.0, 10.91], [-1.8, 1.27, 10.83], [-1.8, 3.82, 10.84], [-1.8, 2.54, 12.62], [-3.59, 3.81, 12.62], [-3.59, 1.27, 12.62], [-3.59, 0.0, 14.42], [-1.8, 1.27, 14.42], [-1.8, 3.81, 14.42], [-1.8, 2.54, 16.22], [-3.59, 3.81, 16.22], [-3.59, 1.27, 16.22], [-3.59, 0.0, 18.01], [-1.8, 1.27, 18.01], [-1.8, 3.81, 18.01], [-1.8, 2.54, 19.81], [-3.59, 3.81, 19.81], [-3.59, 1.27, 19.81], [-3.59, 0.03, 21.53], [-1.85, 1.21, 21.59], [-1.7, 3.75, 21.66], [-1.77, 2.63, 23.41], [-3.59, 3.85, 23.25], [-3.59, 1.37, 23.56], [-3.59, 5.0, 25.02], [-1.79, 1.28, 25.65], [-1.79, 3.93, 25.0], [-14.37, 5.08, 7.47], [-12.57, 1.23, 7.2], [-12.57, 3.86, 7.2], [-12.57, 2.54, 8.86], [-14.37, 3.8, 9.04], [-14.37, 1.27, 9.04], [-0.0, 0.0, 10.91], [-12.57, 1.27, 10.83], [-12.57, 3.82, 10.84], [-12.57, 2.54, 12.62], [0.0, 3.81, 12.62], [0.0, 1.27, 12.62], [0.0, 0.0, 14.42], [-12.57, 1.27, 14.42], [-12.57, 3.81, 14.42], [-12.57, 2.54, 16.22], [0.0, 3.81, 16.22], [0.0, 1.27, 16.22], [0.0, 0.0, 18.01], [-12.57, 1.27, 18.01], [-12.57, 3.81, 18.01], [-12.57, 2.54, 19.81], [0.0, 3.81, 19.81], [0.0, 1.27, 19.81], [-0.0, 0.0, 21.57], [-12.68, 1.33, 21.66], [-12.52, 3.87, 21.59], [-12.6, 2.46, 23.41], [-14.18, 3.82, 23.48], [-0.19, 1.26, 23.48], [-0.0, 0.0, 25.23], [-12.57, 1.16, 25.0], [-12.58, 3.81, 25.65], [-7.17, 0.0, 40.79], [-7.17, 2.54, 40.8], [-2.13, 3.81, 39.68], [-5.04, 3.81, 39.68], [-3.58, 1.27, 39.67], [-6.09, 1.27, 38.61], [-1.08, 1.27, 38.61], [-3.59, 0.0, 37.21], [-3.59, 2.54, 37.21], [-1.19, 3.81, 37.21], [-5.98, 3.81, 37.21], [-1.06, 1.27, 35.76], [-6.11, 1.27, 35.76], [-3.58, 1.27, 34.83], [-5.03, 3.81, 34.69], [-2.14, 3.82, 34.69], [-7.18, 2.54, 33.63], [-7.18, 0.0, 33.64], [-2.14, 1.28, 32.6], [-5.03, 1.28, 32.6], [-3.58, 3.83, 32.45], [-6.12, 3.83, 31.49], [-1.06, 3.83, 31.49], [-3.59, 2.58, 30.08], [-3.58, 0.03, 30.09], [-1.21, 1.3, 30.09], [-5.96, 1.3, 30.09], [-0.99, 3.86, 28.63], [-6.18, 3.85, 28.63], [-3.59, 3.88, 27.68], [-5.12, 1.34, 27.57], [-2.06, 1.34, 27.57], [-14.36, 2.54, 40.79], [-14.36, 0.0, 40.8], [-9.32, 1.27, 39.68], [-12.22, 1.27, 39.68], [-10.77, 3.81, 39.67], [-13.27, 3.81, 38.61], [-8.26, 3.81, 38.61], [-10.77, 2.54, 37.21], [-10.77, 5.08, 37.21], [-8.37, 1.27, 37.21], [-13.17, 1.27, 37.21], [-8.25, 3.81, 35.76], [-13.29, 3.81, 35.76], [-10.77, 3.81, 34.83], [-12.22, 1.27, 34.69], [-9.32, 1.28, 34.69], [-14.36, 0.0, 33.63], [-14.36, 2.54, 33.64], [-9.32, 3.8, 32.6], [-12.22, 3.8, 32.6], [-10.77, 1.26, 32.45], [-13.3, 1.26, 31.49], [-8.24, 1.26, 31.49], [-10.77, 5.05, 30.09], [-10.77, 2.51, 30.07], [-8.4, 3.78, 30.09], [-13.15, 3.78, 30.09], [-8.17, 1.22, 28.63], [-13.37, 1.23, 28.63], [-10.77, 1.21, 27.68], [-12.3, 3.75, 27.57], [-9.24, 3.75, 27.57]], "relaxed_positions_A": [[-10.78, 5.08, 7.47], [-8.98, 1.23, 7.2], [-8.98, 3.86, 7.2], [-8.98, 2.54, 8.86], [-10.78, 3.8, 9.04], [-10.78, 1.27, 9.04], [-10.78, 0.0, 10.91], [-8.98, 1.27, 10.83], [-8.98, 3.82, 10.84], [-8.98, 2.54, 12.62], [-10.78, 3.81, 12.62], [-10.78, 1.27, 12.62], [-10.78, 0.0, 14.42], [-8.98, 1.27, 14.42], [-8.98, 3.81, 14.42], [-8.98, 2.54, 16.22], [-10.78, 3.81, 16.22], [-10.78, 1.27, 16.22], [-10.78, 0.0, 18.01], [-8.98, 1.27, 18.01], [-8.98, 3.81, 18.01], [-8.98, 2.54, 19.81], [-10.78, 3.81, 19.81], [-10.78, 1.27, 19.81], [-10.78, 5.06, 21.57], [-8.89, 1.34, 21.65], [-9.03, 3.88, 21.56], [-8.97, 2.49, 23.44], [-10.78, 3.77, 23.5], [-10.78, 1.27, 23.27], [-10.78, 0.09, 25.04], [-8.96, 1.17, 24.97], [-8.99, 3.81, 25.54], [-7.18, 5.08, 7.47], [-5.39, 1.23, 7.2], [-5.39, 3.86, 7.2], [-5.39, 2.54, 8.86], [-7.18, 3.8, 9.04], [-7.18, 1.27, 9.04], [-7.19, 0.0, 10.91], [-5.39, 1.27, 10.83], [-5.39, 3.82, 10.84], [-5.39, 2.54, 12.62], [-7.19, 3.81, 12.62], [-7.19, 1.27, 12.62], [-7.19, 0.0, 14.42], [-5.39, 1.27, 14.42], [-5.39, 3.81, 14.42], [-5.39, 2.54, 16.22], [-7.19, 3.81, 16.22], [-7.19, 1.27, 16.22], [-7.19, 0.0, 18.01], [-5.39, 1.27, 18.01], [-5.39, 3.81, 18.01], [-5.39, 2.54, 19.81], [-7.19, 3.81, 19.81], [-7.19, 1.27, 19.81], [-7.18, 0.0, 21.61], [-5.34, 1.2, 21.56], [-5.48, 3.74, 21.65], [-5.4, 2.59, 23.45], [-7.37, 3.83, 23.45], [-7.01, 1.26, 23.45], [-7.19, 0.0, 25.21], [-5.38, 1.27, 25.54], [-5.41, 3.92, 24.97], [-3.59, 5.08, 7.47], [-1.8, 1.23, 7.2], [-1.8, 3.86, 7.2], [-1.79, 2.54, 8.86], [-3.59, 3.8, 9.04], [-3.59, 1.27, 9.04], [-3.59, 0.0, 10.91], [-1.8, 1.27, 10.83], [-1.8, 3.82, 10.84], [-1.8, 2.54, 12.62], [-3.59, 3.81, 12.62], [-3.59, 1.27, 12.62], [-3.59, 0.0, 14.42], [-1.8, 1.27, 14.42], [-1.8, 3.81, 14.42], [-1.8, 2.54, 16.22], [-3.59, 3.81, 16.22], [-3.59, 1.27, 16.22], [-3.59, 0.0, 18.01], [-1.8, 1.27, 18.01], [-1.8, 3.81, 18.01], [-1.8, 2.54, 19.81], [-3.59, 3.81, 19.81], [-3.59, 1.27, 19.81], [-3.59, 0.02, 21.57], [-1.85, 1.2, 21.56], [-1.71, 3.74, 21.65], [-1.78, 2.59, 23.45], [-3.59, 3.81, 23.27], [-3.59, 1.31, 23.5], [-3.59, 4.99, 25.04], [-1.81, 1.27, 25.54], [-1.78, 3.92, 24.97], [-14.37, 5.08, 7.47], [-12.57, 1.23, 7.2], [-12.57, 3.86, 7.2], [-12.57, 2.54, 8.86], [-14.37, 3.8, 9.04], [-14.37, 1.27, 9.04], [-0.0, 0.0, 10.91], [-12.57, 1.27, 10.83], [-12.57, 3.82, 10.84], [-12.57, 2.54, 12.62], [0.0, 3.81, 12.62], [0.0, 1.27, 12.62], [0.0, 0.0, 14.42], [-12.57, 1.27, 14.42], [-12.57, 3.81, 14.42], [-12.57, 2.54, 16.22], [0.0, 3.81, 16.22], [0.0, 1.27, 16.22], [0.0, 0.0, 18.01], [-12.57, 1.27, 18.01], [-12.57, 3.81, 18.01], [-12.57, 2.54, 19.81], [0.0, 3.81, 19.81], [0.0, 1.27, 19.81], [-0.0, 0.0, 21.61], [-12.66, 1.34, 21.65], [-12.52, 3.88, 21.56], [-12.59, 2.49, 23.44], [-14.19, 3.83, 23.45], [-0.18, 1.26, 23.45], [0.0, 0.0, 25.21], [-12.59, 1.17, 24.97], [-12.56, 3.81, 25.55], [-7.18, -0.0, 40.74], [-7.18, 2.54, 40.75], [-2.14, 3.81, 39.63], [-5.04, 3.81, 39.63], [-3.59, 1.27, 39.62], [-6.09, 1.27, 38.56], [-1.09, 1.27, 38.56], [-3.59, 0.0, 37.16], [-3.59, 2.53, 37.16], [-1.19, 3.81, 37.16], [-5.99, 3.81, 37.16], [-1.07, 1.27, 35.71], [-6.11, 1.27, 35.71], [-3.59, 1.27, 34.78], [-5.04, 3.81, 34.64], [-2.14, 3.82, 34.64], [-7.18, 2.54, 33.58], [-7.18, 0.0, 33.59], [-2.13, 1.29, 32.54], [-5.05, 1.29, 32.54], [-3.59, 3.84, 32.41], [-6.11, 3.83, 31.43], [-1.07, 3.83, 31.43], [-3.59, 2.59, 30.04], [-3.59, 0.05, 30.06], [-1.22, 1.32, 30.02], [-5.96, 1.32, 30.02], [-0.99, 3.9, 28.55], [-6.19, 3.9, 28.55], [-3.59, 3.9, 27.65], [-5.11, 1.39, 27.51], [-2.07, 1.39, 27.51], [-14.37, 2.54, 40.74], [-14.36, 0.0, 40.75], [-9.32, 1.27, 39.63], [-12.23, 1.27, 39.63], [-10.77, 3.81, 39.62], [-13.28, 3.81, 38.56], [-8.27, 3.81, 38.56], [-10.78, 2.54, 37.16], [-10.78, 5.08, 37.16], [-8.38, 1.27, 37.16], [-13.17, 1.27, 37.16], [-8.25, 3.81, 35.71], [-13.3, 3.81, 35.71], [-10.77, 3.81, 34.78], [-12.22, 1.27, 34.64], [-9.33, 1.28, 34.64], [-14.37, 0.0, 33.58], [-14.37, 2.54, 33.59], [-9.31, 3.8, 32.54], [-12.24, 3.79, 32.55], [-10.78, 1.25, 32.41], [-13.3, 1.26, 31.43], [-8.25, 1.26, 31.43], [-10.78, 5.03, 30.06], [-10.78, 2.49, 30.04], [-8.41, 3.76, 30.02], [-13.14, 3.77, 30.03], [-8.18, 1.19, 28.55], [-13.38, 1.19, 28.55], [-10.78, 1.19, 27.65], [-12.3, 3.69, 27.51], [-9.26, 3.69, 27.51]], "largest_force_eV_per_A": 0.018}, "run_times": ["structure search with the learned potential PET-MAD and D3 (196 atoms): 730 s on 16 vCPUs (AMD EPYC).", "r²SCAN+rVV10 potentials and edges of a bulk crystal in our DFT code (3 atoms): 3 s on 16 vCPUs (AMD EPYC).", "HSE06 band edges of a bulk crystal in our DFT code (3 atoms): 7 s on 16 vCPUs (Intel Xeon).", "r²SCAN+rVV10 relaxation of a slab in our DFT code, 7 runs (64 to 196 atoms): 113 to 2,959 s each on 16 vCPUs (Intel Xeon).", "r²SCAN+rVV10 single point of a slab in our DFT code, 7 runs (64 to 196 atoms): 30 to 450 s each on 16 vCPUs (AMD EPYC, Intel Xeon)."]}